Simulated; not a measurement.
{"formula": "SrS4O13", "space_group": "C2/c", "property": "dielectric response", "method": {"name": "r²SCAN perturbation theory, at 0 K", "program": "dft", "known_error": "In our tests against measurements, in r²SCAN, electronic permittivities of main-group and closed-shell compounds were typically 4% too high (65 crystals), and static ones under 20 were 4% off (85, mostly measured at room temperature)."}, "notes": ["The indices and the reflectance, at normal incidence, hold well below the gap and above the vibrations, and the polarisability is by Clausius and Mossotti's relation. A single permittivity is a mean over directions, and the single index and the reflectance follow from the mean electronic permittivity. The principal indices are listed lowest first, and the birefringence is their spread.", "Tensors have x along a and y in the plane of a and b, and a Born tensor is that of the atom at its site's listed position, with a row for each direction of the field. An element's sites are numbered in the structure's order.", "The listed frequencies are harmonic, at Γ and transverse, with each degenerate set given once. Stability away from Γ wasn't calculated.", "The remaining notes are on the crystal's structure and ground state.", "The gap in r²SCAN is typically 20 to 30% too narrow, by our tests."], "structure": {"cell": {"a": 9.079, "b": 11.556, "c": 9.392, "beta": 98.34}, "sites": [["Sr", "4e", 0, 0.1926, 0.25], ["S", "8f", 0.1006, 0.3307, 0.8845], ["S", "8f", 0.2389, 0.0534, 0.5778], ["O", "4e", 0, 0.6045, 0.25], ["O", "8f", 0.006, 0.2611, 0.9577], ["O", "8f", 0.1254, 0.0072, 0.1388], ["O", "8f", 0.1456, 0.4373, 0.9756], ["O", "8f", 0.1537, 0.3837, 0.3256], ["O", "8f", 0.1987, 0.1017, 0.4371], ["O", "8f", 0.2223, 0.2775, 0.8298]], "relaxed_in": "r²SCAN", "starting_structure": "a guess, made by putting other elements into another crystal's structure, and relaxing or resizing it with learned potentials"}, "values": {"static_permittivity": 7.0, "electronic_permittivity": 2.46, "ionic_permittivity": 4.54, "refractive_index": 1.57, "principal_refractive_indices": [1.536, 1.584, 1.585], "birefringence": 0.049, "reflectance_below_the_gap": 0.049, "electronic_polarisability_Å3_per_formula_unit": 19.0, "static_permittivity_tensor": [[7.43, 0, 0.7], [0, 7.02, 0], [0.7, 0, 6.54]], "electronic_permittivity_tensor": [[2.46, 0, 0.07], [0, 2.51, 0], [0.07, 0, 2.41]], "born_charges_e": [{"site": "Sr", "mean": 2.93, "tensor": [[3.04, 0, -0.15], [0, 2.83, 0], [0.25, 0, 2.9]]}, {"site": "S1", "mean": 3.46, "tensor": [[3.34, -0.02, 0.97], [0, 3.46, 0.62], [0.25, -0.63, 3.56]]}, {"site": "S2", "mean": 3.4, "tensor": [[3.38, -0.34, 0.05], [-0.41, 3.78, 0.15], [0.27, -0.48, 3.05]]}, {"site": "O1", "mean": -1.6, "tensor": [[-1.47, 0, -1.38], [0, -0.86, 0], [-1.06, 0, -2.47]]}, {"site": "O2", "mean": -1.17, "tensor": [[-1.14, -0.31, 0.12], [-0.4, -1.18, 0.28], [0.36, 0.41, -1.19]]}, {"site": "O3", "mean": -1.16, "tensor": [[-1.48, 0.47, 0.34], [0.24, -1.1, -0.13], [0.24, -0.32, -0.91]]}, {"site": "O4", "mean": -1.57, "tensor": [[-1.27, -1.03, -0.23], [-0.82, -2.47, -0.43], [-0.11, -0.38, -0.97]]}, {"site": "O5", "mean": -1.2, "tensor": [[-1.1, -0.28, -0.26], [-0.45, -1.4, -0.5], [-0.4, -0.25, -1.1]]}, {"site": "O6", "mean": -1.28, "tensor": [[-0.97, 0.21, -0.38], [0.22, -1.1, 0.6], [-0.3, 0.53, -1.76]]}, {"site": "O7", "mean": -1.14, "tensor": [[-1.53, 0.29, 0.16], [0.42, -0.98, -0.18], [0.09, 0.06, -0.91]]}], "infrared_active_frequencies_cm-1": [43, 86, 89, 102, 104, 105, 118, 119, 131, 132, 137, 144, 155, 177, 185, 244, 249, 267, 269, 304, 308, 348, 398, 403, 443, 485, 496, 520, 521, 534, 538, 545, 547, 580, 608, 627, 648, 719, 754, 918, 943, 1096, 1098, 1201, 1232, 1333, 1341, 1349, 1362, 1406, 1418], "permittivity_that_each_adds": [0.08, 0.08, 0.78, 0.37, 0.05, 0.3, 0.2, 0.08, 0.1, 0.31, 0.04, 0.5, 0.0, 0.03, 0.0, 0.31, 0.07, 0.0, 0.05, 0.0, 0.01, 0.04, 0.03, 0.01, 0.27, 0.09, 0.07, 0.0, 0.17, 0.02, 0.0, 0.01, 0.04, 0.0, 0.0, 0.04, 0.01, 0.02, 0.1, 0.01, 0.05, 0.0, 0.01, 0.0, 0.03, 0.03, 0.04, 0.01, 0.01, 0.04, 0.0], "other_optical_frequencies_cm-1": [52, 55, 71, 72, 75, 89, 94, 97, 105, 113, 120, 125, 129, 134, 146, 184, 189, 197, 255, 258, 265, 266, 305, 308, 341, 400, 408, 464, 490, 496, 525, 526, 533, 541, 550, 566, 588, 612, 636, 648, 728, 791, 918, 937, 1100, 1101, 1207, 1242, 1330, 1341, 1346, 1363, 1382, 1402], "highest_polar_longitudinal_frequency_cm-1": 1449}, "ground_state": {"method": "r²SCAN", "program": "dft", "energy_above_hull_meV_per_atom": 0, "magnetic_order": "none"}, "notes_on_the_results": {"notes": ["Of the 4.54 that the ions add to the mean permittivity, 0.78 comes from the vibration at 89 cm⁻¹ (kinetic energy 60% Sr, 29% O and 11% S), 0.50 from that at 144 cm⁻¹ (47% Sr and 46% O) and 0.37 from that at 102 cm⁻¹ (56% O, 26% Sr and 18% S). The polar vibrations' mean frequency, weighted by what each adds and taken over inverse squares, is 131 cm⁻¹. That leaves out those under 86 cm⁻¹, which together add only 0.08.", "The lowest optical vibration's kinetic energy is 71% O and 27% S, and the highest one's 54% O and 46% S.", "The structure's symmetry forbids piezoelectricity."]}, "run_times": {"this_property": ["r²SCAN DFPT Γ-point phonons, permittivity and Born charges with their ground state (36 atoms, 18 k-points, further k-points of its own for the field's response): 98 s on 16 vCPUs (Intel Xeon)."]}}